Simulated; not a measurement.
{"material": "I4₁/amd YVO₄(110) on P-3m1 La₂O₃(0001)", "family": "junctions of semiconductors and insulators", "design": {"substrate": "La2O3", "film": "YVO4", "fit": 1}, "method": "One abrupt interface between two stoichiometric slabs in vacuum, at 0 K, with the film strained to the substrate. Indices are on the axes of each space group's standard setting. Each crystal was relaxed beforehand in r²SCAN+rVV10 in VASP. The learned potential PET-MAD ranked its faces and endings, and with D3 chose the arrangement, and but for magnetic metals and some other magnets set the film's thinning and inner displacements and each slab's far face, which DFT holds as they are. r²SCAN+rVV10 in our DFT code (PAW, 480 eV, dipole correction) relaxed up to 6 Å on each side of the interface, and the same atoms of each slab alone, for up to three pairs of endings. The values are those of the pair with the highest work of separation less the cost of its two cuts, which is the potential's less what the bare slabs gain in DFT. Band edges are those of the unstrained bulk crystals in HSE06, plus any spin–orbit shift from r²SCAN in VASP, lined up by the atoms' potentials in each slab's middle, and followed to the interface along any field there.", "check_against_measurements": {"summary": "The valence offsets were compared with published measurements on 103 pairs, whatever face was measured, and the conduction offsets on 40, many of them derived from measured gaps. They were 0.91 and 0.93 eV off (root mean square). Half of the valence offsets were within 0.38 eV, but 19 missed by over 1 eV, and the worst by 3.9 eV. Sorted afterwards, those with a face that is said to be made neutral by a partly filled plane, or with a warning of a field, did no better than predicting no change, and those with a gap of over 6 eV were about 1.2 eV off. The work and the dipole are unchecked. About a fifth of the library was added after this comparison: most of its magnets, ordered alloys and semimetals, every crystal of over 24 atoms, and those with Pr, Nd or a noble gas.", "properties": {"valence offset": {"bar": "missed, with a mean error in a change of 0.92 eV, against a bar of 0.35 and 1.76 for predicting no change", "least_change_taken_as_resolved": "0.95 eV"}, "conduction offset": {"bar": "missed, with a mean error in a change of 0.70 eV, against a bar of 0.35 and 1.42 for predicting no change", "least_change_taken_as_resolved": "0.95 eV"}}}, "known_limit": "Our DFT code often warns that a k-mesh, which is shifted off Γ, lacks the crystal's symmetry. For 107 bulk crystals with that warning, the HSE06 gaps were within 0.1 eV of VASP's. Its effect on the slabs is untested.", "warnings": ["Nothing tests how far the two crystals would react in time, or whether this interface could be grown. Other faces, endings or oxygen contents can give very different values."], "caution": "Some of these results are doubtful; see the notes after them.", "substrate": {"formula": "La2O3", "space_group": "P-3m1", "lattice_lengths_A": [3.924, 3.924, 6.077], "face": "(0001)", "cells_in_the_ending": 1, "outer_planes_before_relaxing": "O, La at 0.7 Å, O at 2.1 Å", "on_the_relaxed_bare_face": "each element's outermost atom lies at a depth of 0.0 Å for O and 0.6 Å for La", "hse06_gap_eV": 5.27, "r2scan_rvv10_gap_without_spin_orbit_coupling_eV": 4.18, "spin_orbit_coupling_included": true, "bare_ionisation_energy_eV": 6.37, "bare_electron_affinity_eV": 1.09}, "film": {"formula": "YVO4", "space_group": "I4_1/amd", "lattice_lengths_A": [7.104, 7.104, 6.284], "face": "(110)", "cells_in_the_ending": 1, "outer_planes_before_relaxing": "O₂, YV at 0.9 Å, O₂ at 1.9 Å, O₂ at 2.5 Å", "on_the_relaxed_bare_face": "each element's outermost atom lies at a depth of 0.0 Å for O, 0.9 Å for V and 1.1 Å for Y", "note": "The lattice lengths are the unstrained crystal's, and the bare levels the strained film's.", "hse06_gap_eV": 4.45, "r2scan_rvv10_gap_without_spin_orbit_coupling_eV": 3.3, "spin_orbit_coupling_included": true, "bare_ionisation_energy_eV": 9.02, "bare_electron_affinity_eV": 4.57}, "fit": "3 cells of YVO₄(110) on 7 of La₂O₃(0001), with [1-10] along [5-4-10], in 93.3 Å² and 249 atoms; the film is strained by +3.3% and −4.6% in the plane and −0.7% along its normal", "values": {"valence_offset_eV": -1.46, "conduction_offset_eV": -2.28, "work_of_separation_J_per_m2": 0.85, "shortest_distance_across_A": 2.19, "interface_dipole_eV": 1.2, "alignment": "staggered (type II), with the lower conduction edge in YVO₄ and the higher valence edge in La₂O₃"}, "standard_errors": {}, "definitions": {"valence_offset_eV": "The film's valence edge less the substrate's.", "conduction_offset_eV": "The film's conduction edge less the substrate's.", "work_of_separation_J_per_m2": "The energy to part the interface into two relaxed slabs, with the film still strained.", "shortest_distance_across_A": "The shortest distance between an atom of the substrate and one of the film.", "interface_dipole_eV": "How far joining raises the film's levels against the substrate's, from where a common vacuum level puts them."}, "search": ["the learned potential PET-MAD, with D3's dispersion, relaxed 32 placings, and has a work of separation of 1.06 J/m² for this one", "La₂O₃ ends, before relaxing and in one cell of its face, in O, La at 0.7 Å, O at 2.1 Å", "YVO₄ ends, before relaxing and in one cell of its face, in O₂, YV at 0.9 Å, O₂ at 1.9 Å, O₂ at 2.5 Å"], "other_endings": [], "bonding": "shortest distance across 2.19 Å (Y–O, the film's atom first); contacts within 1.17 times their covalent radii and 0.7 Å of both atoms' shortest: Y–O 4.3 per nm² at 2.19–2.30 Å, O–La 10.7 per nm² at 2.57–3.14 Å, V–La 2.1 per nm² at 3.39–3.40 Å", "structure": {"cell_A": [[-1.962, 10.195, 0.0], [-7.848, -6.797, 0.0], [0.0, 0.0, 51.2]], "symbols": "O La O La O O La O La O O La O La O O La O La O O La O La O O La O La O O La O La O O La O La O O La O La O O La O La O O La O La O O La O La O O La O La O O La O La O O La O La O O La O La O O La O La O O La O La O O La O La O O La O La O O La O La O O O Y V O O O O Y V O O O O Y V O O O O Y V O O O O Y V O O O O Y V O O O O Y V O O O O Y V O O O O Y V O O O O Y V O O O O Y V O O O O Y V O O O O Y V O O O O Y V O O O O Y V O O O O Y V O O O O Y V O O O O Y V O O O O Y V O O O O Y V O O O O Y V O O O O Y V O O O O Y V O O O O Y V O O", "substrate_atoms": 105, "positions_from_the_learned_potential_A": [[-5.89, -1.14, 6.83], [-3.93, -2.27, 7.46], [-5.88, -3.39, 8.99], [-5.89, -1.13, 10.49], [-3.92, -2.26, 11.16], [-5.89, -1.13, 12.93], [-3.92, -2.27, 13.59], [-5.89, -3.4, 15.08], [-5.89, -1.13, 16.57], [-3.92, -2.27, 17.23], [-5.9, -1.15, 18.97], [-3.93, -2.33, 19.68], [-5.69, -3.48, 21.33], [-5.98, -1.06, 22.48], [-3.96, -2.04, 23.79], [-7.85, 2.26, 6.83], [-5.89, 1.13, 7.46], [-7.85, 0.01, 8.99], [-7.85, 2.26, 10.49], [-5.88, 1.13, 11.16], [-7.85, 2.27, 12.93], [-5.89, 1.13, 13.59], [-7.85, 0.0, 15.08], [-7.85, 2.27, 16.57], [-5.89, 1.13, 17.23], [-7.76, 2.27, 18.9], [-5.84, 1.14, 19.63], [-7.43, 0.38, 21.13], [-7.95, 2.22, 22.67], [-5.76, 0.86, 23.7], [-3.93, 2.26, 6.83], [-1.96, 1.13, 7.46], [-3.92, 0.01, 8.99], [-3.93, 2.26, 10.49], [-1.96, 1.13, 11.16], [-3.92, 2.27, 12.93], [-1.96, 1.13, 13.59], [-3.92, 0.0, 15.08], [-3.92, 2.27, 16.57], [-1.96, 1.13, 17.23], [-3.86, 2.27, 19.03], [-1.97, 1.07, 19.79], [-4.05, -0.37, 21.18], [-3.85, 2.21, 23.25], [-1.92, 1.2, 22.27], [-5.89, 5.66, 6.83], [-3.93, 4.53, 7.46], [-5.88, 3.4, 8.99], [-5.89, 5.66, 10.49], [-3.92, 4.53, 11.16], [-5.89, 5.66, 12.93], [-3.92, 4.53, 13.59], [-5.89, 3.4, 15.08], [-5.89, 5.66, 16.57], [-3.92, 4.53, 17.23], [-5.94, 5.65, 18.92], [-4.07, 4.56, 19.72], [-6.35, 3.62, 21.48], [-6.23, 5.75, 22.83], [-1.96, 3.46, 24.29], [-7.85, -4.53, 6.83], [-7.85, 4.53, 7.46], [-7.85, -6.79, 8.99], [-7.85, -4.53, 10.49], [-7.85, 4.53, 11.16], [-7.85, -4.53, 12.93], [-7.85, 4.53, 13.59], [0.0, 0.0, 15.08], [-7.85, -4.53, 16.57], [-7.85, 4.53, 17.23], [-7.96, -4.46, 19.1], [-7.91, 4.53, 19.73], [-9.47, 3.33, 20.99], [-8.07, -4.34, 23.07], [-8.31, 4.34, 23.81], [-1.96, 5.66, 6.83], [-7.85, -2.27, 7.46], [-1.96, 3.4, 8.99], [-1.96, 5.66, 10.49], [-7.85, -2.26, 11.16], [-1.96, 5.66, 12.93], [-7.85, -2.27, 13.59], [-1.96, 3.4, 15.08], [-1.96, 5.66, 16.57], [-7.85, -2.27, 17.23], [-1.99, 5.66, 19.21], [-7.82, -2.22, 19.69], [-3.19, 3.74, 21.67], [-2.24, 5.53, 22.71], [-8.14, -2.26, 22.07], [-1.96, -1.14, 6.83], [-1.96, 7.92, 7.46], [-3.92, 6.8, 8.99], [-1.96, -1.13, 10.49], [-1.96, 7.93, 11.16], [-1.96, -1.13, 12.93], [-1.96, 7.93, 13.59], [-3.92, 6.8, 15.08], [-1.96, -1.13, 16.57], [-1.96, 7.93, 17.23], [-1.92, -1.16, 19.1], [-1.82, 8.03, 19.76], [-4.52, 6.63, 21.48], [-2.12, -1.2, 22.65], [-2.1, 7.79, 22.33], [-1.98, 3.11, 44.37], [-3.2, 6.63, 44.36], [-3.57, 2.04, 43.2], [-4.55, 7.14, 43.49], [-1.41, 1.4, 42.52], [-3.76, 8.35, 42.52], [-3.7, 0.36, 41.74], [-9.32, 2.6, 41.75], [-1.61, -0.22, 40.89], [-4.55, -0.79, 40.82], [-3.34, -1.51, 39.89], [-7.72, -5.74, 39.89], [-2.81, 8.43, 39.29], [-2.36, 1.32, 39.28], [-4.55, 7.14, 38.35], [-3.57, 2.04, 38.34], [-2.47, 6.62, 37.36], [-2.7, 3.13, 37.37], [-0.74, 0.86, 36.83], [-2.47, -1.31, 36.83], [-4.55, -0.79, 35.85], [-1.61, -0.22, 35.85], [-2.37, 9.26, 34.89], [-2.8, 0.49, 34.89], [-1.82, 3.32, 34.32], [-3.35, 6.42, 34.31], [-3.57, 2.04, 33.36], [-4.55, 7.14, 33.35], [-1.49, 1.53, 32.37], [-3.68, 8.23, 32.38], [-3.68, 0.29, 31.84], [-9.34, 2.66, 31.84], [-1.61, -0.22, 30.86], [-4.55, -0.79, 30.87], [-3.33, -1.52, 29.92], [-7.74, -5.72, 29.94], [-2.79, 8.47, 29.24], [-2.38, 1.25, 29.3], [-4.54, 7.17, 28.41], [-3.58, 1.92, 28.32], [-2.48, 6.62, 27.37], [-2.67, 3.0, 27.38], [-0.78, 1.0, 26.7], [-2.43, -1.41, 26.69], [-4.57, -0.97, 25.69], [-1.62, -0.19, 25.81], [-2.38, 9.4, 24.8], [-2.9, 0.4, 24.83], [-7.86, 1.98, 44.37], [-7.12, -4.7, 44.36], [-1.61, 7.71, 43.2], [-0.63, 2.61, 43.49], [-7.3, 0.26, 42.52], [-7.69, -2.97, 42.52], [-1.74, 6.02, 41.74], [-5.4, -1.93, 41.75], [-7.49, -1.36, 40.89], [-2.59, 4.87, 40.82], [-1.37, 4.16, 39.89], [-5.76, -0.08, 39.89], [-6.74, -2.9, 39.29], [-8.25, 0.18, 39.28], [-0.63, 2.61, 38.35], [-1.61, 7.71, 38.34], [-6.39, -4.7, 37.36], [-8.59, 2.0, 37.37], [-6.63, -0.27, 36.83], [-8.36, -2.44, 36.83], [-2.59, 4.87, 35.85], [-7.49, -1.36, 35.85], [-6.3, -2.07, 34.89], [-8.69, -0.64, 34.89], [-7.71, 2.19, 34.32], [-7.28, -4.9, 34.31], [-1.61, 7.7, 33.36], [-0.63, 2.61, 33.35], [-7.38, 0.39, 32.37], [-7.61, -3.1, 32.38], [-1.72, 5.96, 31.84], [-5.41, -1.87, 31.84], [-7.49, -1.36, 30.86], [-2.59, 4.87, 30.87], [-1.38, 4.15, 29.9], [-5.75, -0.05, 29.9], [-6.73, -2.84, 29.3], [-8.24, 0.18, 29.2], [-0.63, 2.6, 28.44], [-1.6, 7.74, 28.29], [-6.43, -4.76, 27.54], [-8.57, 2.05, 27.33], [-6.64, -0.2, 26.61], [-8.3, -2.45, 26.85], [-2.55, 4.69, 26.05], [-7.59, -1.32, 25.77], [-6.48, -2.11, 24.75], [-8.94, -0.68, 24.93], [-3.94, -2.55, 44.37], [-5.16, 0.97, 44.36], [-5.53, -3.62, 43.2], [-6.51, 1.48, 43.49], [-5.34, 5.93, 42.52], [-5.72, 2.69, 42.52], [-7.63, 4.89, 41.74], [-3.44, 3.73, 41.75], [-5.53, 4.31, 40.89], [-8.47, 3.74, 40.82], [-7.26, 3.02, 39.89], [-3.8, 5.59, 39.89], [-4.78, 2.76, 39.29], [-6.28, 5.85, 39.28], [-6.51, 1.47, 38.35], [-5.53, -3.62, 38.34], [-4.43, 0.96, 37.36], [-4.67, -2.54, 37.37], [-4.67, 5.39, 36.83], [-6.4, 3.22, 36.83], [-8.47, 3.74, 35.85], [-5.53, 4.31, 35.85], [-4.34, 3.59, 34.89], [-6.72, 5.02, 34.89], [-3.78, -2.34, 34.32], [-5.32, 0.76, 34.31], [-5.53, -3.62, 33.36], [-6.51, 1.48, 33.35], [-5.41, 6.06, 32.37], [-5.65, 2.56, 32.38], [-7.61, 4.83, 31.84], [-3.45, 3.79, 31.84], [-5.53, 4.31, 30.86], [-8.47, 3.74, 30.87], [-7.28, 3.03, 29.87], [-3.8, 5.61, 29.93], [-4.8, 2.73, 29.18], [-6.3, 5.91, 29.34], [-6.51, 1.45, 28.28], [-5.53, -3.58, 28.38], [-4.41, 0.81, 27.36], [-4.66, -2.5, 27.39], [-4.58, 5.23, 27.11], [-6.34, 3.1, 26.41], [-8.47, 3.88, 25.95], [-5.54, 4.54, 25.91], [-4.45, 4.44, 24.54], [-6.75, 5.56, 25.45]], "relaxed_positions_A": [[-5.89, -1.14, 6.83], [-3.93, -2.27, 7.46], [-5.88, -3.39, 8.99], [-5.89, -1.13, 10.49], [-3.92, -2.26, 11.16], [-5.89, -1.13, 12.93], [-3.92, -2.27, 13.59], [-5.89, -3.4, 15.08], [-5.89, -1.13, 16.57], [-3.92, -2.27, 17.23], [-5.9, -1.15, 19.01], [-3.92, -2.33, 19.68], [-5.66, -3.53, 21.39], [-5.92, -1.11, 22.49], [-3.87, -2.1, 23.77], [-7.85, 2.26, 6.83], [-5.89, 1.13, 7.46], [-7.85, 0.01, 8.99], [-7.85, 2.26, 10.49], [-5.88, 1.13, 11.16], [-7.85, 2.27, 12.93], [-5.89, 1.13, 13.59], [-7.85, 0.0, 15.08], [-7.85, 2.27, 16.57], [-5.89, 1.13, 17.23], [-7.8, 2.27, 18.95], [-5.84, 1.15, 19.65], [-7.36, 0.4, 21.28], [-8.01, 2.29, 22.67], [-5.41, 0.55, 24.02], [-3.93, 2.26, 6.83], [-1.96, 1.13, 7.46], [-3.92, 0.01, 8.99], [-3.93, 2.26, 10.49], [-1.96, 1.13, 11.16], [-3.92, 2.27, 12.93], [-1.96, 1.13, 13.59], [-3.92, 0.0, 15.08], [-3.92, 2.27, 16.57], [-1.96, 1.13, 17.23], [-3.88, 2.28, 19.04], [-2.0, 1.09, 19.79], [-4.06, -0.3, 21.18], [-3.77, 2.18, 23.27], [-1.89, 1.2, 22.27], [-5.89, 5.66, 6.83], [-3.93, 4.53, 7.46], [-5.88, 3.4, 8.99], [-5.89, 5.66, 10.49], [-3.92, 4.53, 11.16], [-5.89, 5.66, 12.93], [-3.92, 4.53, 13.59], [-5.89, 3.4, 15.08], [-5.89, 5.66, 16.57], [-3.92, 4.53, 17.23], [-5.94, 5.66, 18.94], [-4.06, 4.56, 19.72], [-6.31, 3.57, 21.5], [-6.13, 5.73, 22.86], [-1.9, 3.43, 24.3], [-7.85, -4.53, 6.83], [-7.85, 4.53, 7.46], [-7.85, -6.79, 8.99], [-7.85, -4.53, 10.49], [-7.85, 4.53, 11.16], [-7.85, -4.53, 12.93], [-7.85, 4.53, 13.59], [0.0, 0.0, 15.08], [-7.85, -4.53, 16.57], [-7.85, 4.53, 17.23], [-7.95, -4.47, 19.14], [-7.89, 4.53, 19.73], [-9.45, 3.39, 21.12], [-7.98, -4.39, 23.0], [-8.2, 4.39, 23.86], [-1.96, 5.66, 6.83], [-7.85, -2.27, 7.46], [-1.96, 3.4, 8.99], [-1.96, 5.66, 10.49], [-7.85, -2.26, 11.16], [-1.96, 5.66, 12.93], [-7.85, -2.27, 13.59], [-1.96, 3.4, 15.08], [-1.96, 5.66, 16.57], [-7.85, -2.27, 17.23], [-1.98, 5.68, 19.29], [-7.81, -2.23, 19.67], [-3.18, 3.75, 21.69], [-2.15, 5.52, 22.69], [-8.08, -2.3, 22.06], [-1.96, -1.14, 6.83], [-1.96, 7.92, 7.46], [-3.92, 6.8, 8.99], [-1.96, -1.13, 10.49], [-1.96, 7.93, 11.16], [-1.96, -1.13, 12.93], [-1.96, 7.93, 13.59], [-3.92, 6.8, 15.08], [-1.96, -1.13, 16.57], [-1.96, 7.93, 17.23], [-1.91, -1.15, 19.16], [-1.84, 8.02, 19.76], [-4.48, 6.64, 21.45], [-2.08, -1.19, 22.63], [-2.1, 7.79, 22.34], [-1.91, 3.12, 44.38], [-3.13, 6.64, 44.38], [-3.5, 2.05, 43.22], [-4.48, 7.15, 43.51], [-1.35, 1.41, 42.53], [-3.7, 8.36, 42.53], [-3.63, 0.37, 41.76], [-9.26, 2.61, 41.76], [-1.54, -0.21, 40.9], [-4.48, -0.78, 40.83], [-3.27, -1.5, 39.91], [-7.66, -5.73, 39.9], [-2.75, 8.44, 39.3], [-2.29, 1.33, 39.3], [-4.48, 7.15, 38.36], [-3.5, 2.05, 38.35], [-2.4, 6.63, 37.38], [-2.64, 3.14, 37.38], [-0.68, 0.87, 36.84], [-2.4, -1.3, 36.84], [-4.48, -0.78, 35.86], [-1.54, -0.21, 35.87], [-2.31, 9.27, 34.9], [-2.73, 0.5, 34.9], [-1.75, 3.33, 34.33], [-3.29, 6.44, 34.33], [-3.5, 2.05, 33.37], [-4.48, 7.15, 33.36], [-1.42, 1.54, 32.39], [-3.62, 8.24, 32.39], [-3.62, 0.3, 31.85], [-9.27, 2.67, 31.85], [-1.54, -0.21, 30.87], [-4.48, -0.78, 30.88], [-3.27, -1.51, 29.95], [-7.67, -5.7, 29.97], [-2.73, 8.47, 29.28], [-2.31, 1.27, 29.35], [-4.47, 7.18, 28.39], [-3.52, 1.93, 28.37], [-2.38, 6.61, 27.41], [-2.6, 3.01, 27.42], [-0.7, 0.96, 26.77], [-2.33, -1.46, 26.68], [-4.52, -0.88, 25.59], [-1.51, -0.23, 25.84], [-2.23, 9.4, 24.82], [-2.73, 0.39, 24.83], [-7.8, 1.99, 44.38], [-7.06, -4.69, 44.38], [-1.54, 7.72, 43.22], [-0.56, 2.62, 43.51], [-7.23, 0.28, 42.53], [-7.62, -2.96, 42.53], [-1.67, 6.03, 41.76], [-5.33, -1.92, 41.76], [-7.43, -1.35, 40.9], [-2.52, 4.88, 40.83], [-1.31, 4.17, 39.91], [-5.7, -0.07, 39.9], [-6.67, -2.89, 39.3], [-8.18, 0.19, 39.3], [-0.56, 2.62, 38.36], [-1.54, 7.72, 38.35], [-6.33, -4.69, 37.38], [-8.52, 2.01, 37.38], [-6.56, -0.26, 36.84], [-8.29, -2.43, 36.84], [-2.52, 4.88, 35.86], [-7.43, -1.35, 35.87], [-6.23, -2.06, 34.9], [-8.62, -0.63, 34.9], [-7.64, 2.2, 34.33], [-7.21, -4.89, 34.33], [-1.54, 7.72, 33.37], [-0.56, 2.62, 33.36], [-7.31, 0.4, 32.39], [-7.54, -3.09, 32.39], [-1.66, 5.97, 31.85], [-5.35, -1.86, 31.85], [-7.43, -1.35, 30.87], [-2.52, 4.88, 30.88], [-1.32, 4.16, 29.93], [-5.68, -0.04, 29.92], [-6.67, -2.83, 29.35], [-8.16, 0.2, 29.26], [-0.56, 2.61, 28.44], [-1.53, 7.74, 28.33], [-6.37, -4.73, 27.57], [-8.51, 2.06, 27.37], [-6.59, -0.22, 26.67], [-8.24, -2.47, 26.88], [-2.47, 4.66, 26.03], [-7.51, -1.34, 25.81], [-6.43, -2.15, 24.79], [-8.85, -0.7, 24.94], [-3.87, -2.54, 44.38], [-5.09, 0.98, 44.38], [-5.46, -3.61, 43.22], [-6.45, 1.49, 43.51], [-5.27, 5.94, 42.53], [-5.66, 2.7, 42.53], [-7.56, 4.9, 41.76], [-3.37, 3.74, 41.76], [-5.47, 4.32, 40.9], [-8.41, 3.75, 40.83], [-7.19, 3.03, 39.91], [-3.73, 5.6, 39.9], [-4.71, 2.77, 39.3], [-6.22, 5.86, 39.3], [-6.45, 1.48, 38.36], [-5.46, -3.61, 38.35], [-4.37, 0.97, 37.38], [-4.6, -2.53, 37.38], [-4.6, 5.4, 36.84], [-6.33, 3.23, 36.84], [-8.41, 3.75, 35.86], [-5.46, 4.32, 35.87], [-4.27, 3.6, 34.9], [-6.66, 5.03, 34.9], [-3.72, -2.33, 34.33], [-5.25, 0.77, 34.33], [-5.46, -3.61, 33.37], [-6.45, 1.49, 33.36], [-5.35, 6.07, 32.39], [-5.58, 2.57, 32.39], [-7.54, 4.84, 31.85], [-3.39, 3.8, 31.85], [-5.46, 4.32, 30.87], [-8.41, 3.75, 30.88], [-7.21, 3.04, 29.9], [-3.73, 5.63, 29.96], [-4.74, 2.74, 29.23], [-6.22, 5.92, 29.35], [-6.44, 1.45, 28.27], [-5.46, -3.55, 28.41], [-4.33, 0.83, 27.39], [-4.61, -2.46, 27.43], [-4.47, 5.22, 27.15], [-6.27, 3.1, 26.47], [-8.38, 3.91, 25.99], [-5.46, 4.54, 25.96], [-4.4, 4.4, 24.57], [-6.64, 5.59, 25.52]], "largest_force_eV_per_A": 0.056}, "notes_on_the_results": {"warnings": ["In the slab of YVO₄, the elements' potentials have shifted from the bulk's by amounts that differ by 0.30 eV, and their mean places its edges.", "The joined cell has rearranged, moving an atom of O in La₂O₃ by 2.5 Å, and another search could end elsewhere."]}, "run_times": ["structure search with the learned potential PET-MAD and D3 (249 atoms): 933 s on 16 vCPUs (AMD EPYC).", "r²SCAN+rVV10 potentials and edges of a bulk crystal in our DFT code, 2 runs (5 to 12 atoms): 6 to 9 s each on 16 vCPUs (AMD EPYC).", "HSE06 band edges of a bulk crystal in our DFT code, 2 runs (5 to 12 atoms): 7 to 21 s each on 16 vCPUs (AMD EPYC, Intel Xeon).", "r²SCAN+rVV10 relaxation of a slab in our DFT code, 3 runs (105 to 249 atoms): 67 to 3,318 s each on 16 vCPUs (AMD EPYC, Intel Xeon).", "r²SCAN+rVV10 single point of a slab in our DFT code (249 atoms): 489 s on 60 vCPUs (Intel Xeon).", "r²SCAN+rVV10 single point of a slab in our DFT code, 2 runs (105 to 144 atoms): 139 to 172 s each on 16 vCPUs (AMD EPYC, Intel Xeon)."]}